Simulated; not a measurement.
{"material": "P6₃/mmc SrAgP(0001) on Fm-3m Xe(111)", "family": "junctions of semiconductors and insulators", "design": {"substrate": "Xe", "film": "SrAgP", "fit": 1}, "method": "One abrupt interface between two stoichiometric slabs in vacuum, at 0 K, with the film strained to the substrate. Indices are on the axes of each space group's standard setting. Each crystal was relaxed beforehand in r²SCAN+rVV10 in VASP. The learned potential PET-MAD ranked its faces and endings, and with D3 chose the arrangement, and but for magnetic metals and some other magnets set the film's thinning and inner displacements and each slab's far face, which DFT holds as they are. r²SCAN+rVV10 in our DFT code (PAW, 480 eV, dipole correction) relaxed up to 6 Å on each side of the interface, and the same atoms of each slab alone, for up to three pairs of endings. The values are those of the pair with the highest work of separation less the cost of its two cuts, which is the potential's less what the bare slabs gain in DFT. Band edges are those of the unstrained bulk crystals in HSE06, plus any spin–orbit shift, lined up by the atoms' potentials in each slab's middle, and followed to the interface along any field there. The spin–orbit shifts of Xe and SrAgP are from r²SCAN in VASP.", "check_against_measurements": {"summary": "The valence offsets were compared with published measurements on 103 pairs, whatever face was measured, and the conduction offsets on 40, many of them derived from measured gaps. They were 0.91 and 0.93 eV off (root mean square). Half of the valence offsets were within 0.38 eV, but 19 missed by over 1 eV, and the worst by 3.9 eV. Sorted afterwards, those with a face that is said to be made neutral by a partly filled plane, or with a warning of a field, did no better than predicting no change, and those with a gap of over 6 eV were about 1.2 eV off. The work and the dipole are unchecked. About a fifth of the library was added after this comparison: most of its magnets, ordered alloys and semimetals, every crystal of over 24 atoms, and those with Pr, Nd or a noble gas.", "properties": {"valence offset": {"bar": "missed, with a mean error in a change of 0.92 eV, against a bar of 0.35 and 1.76 for predicting no change", "least_change_taken_as_resolved": "0.95 eV"}, "conduction offset": {"bar": "missed, with a mean error in a change of 0.70 eV, against a bar of 0.35 and 1.42 for predicting no change", "least_change_taken_as_resolved": "0.95 eV"}}}, "known_limit": "Our DFT code often warns that a k-mesh, which is shifted off Γ, lacks the crystal's symmetry. For 107 bulk crystals with that warning, the HSE06 gaps were within 0.1 eV of VASP's. Its effect on the slabs is untested.", "warnings": ["Nothing tests how far the two crystals would react in time, or whether this interface could be grown. Other faces, endings or oxygen contents can give very different values."], "caution": "Some of these results are doubtful; see the notes after them.", "substrate": {"formula": "Xe", "space_group": "Fm-3m", "lattice_lengths_A": [6.121, 6.121, 6.121], "face": "(111)", "cells_in_the_ending": 1, "outer_planes_before_relaxing": "Xe, Xe at 3.5 Å", "hse06_gap_eV": 6.97, "r2scan_rvv10_gap_without_spin_orbit_coupling_eV": 6.83, "spin_orbit_coupling_included": true, "bare_ionisation_energy_eV": 7.96, "bare_electron_affinity_eV": 0.99}, "film": {"formula": "SrAgP", "space_group": "P6_3/mmc", "lattice_lengths_A": [4.394, 4.394, 8.251], "face": "(0001)", "cells_in_the_ending": 2, "outer_planes_before_relaxing": "Sr, Ag₂P₂ at 2.1 Å", "on_the_relaxed_bare_face": "each element's outermost atom lies at a depth of 0.0 Å for Sr, 1.5 Å for P and 1.5 Å for Ag", "note": "The lattice lengths are the unstrained crystal's, and the bare levels the strained film's.", "hse06_gap_eV": 0.94, "r2scan_rvv10_gap_without_spin_orbit_coupling_eV": 0.6, "spin_orbit_coupling_included": true, "bare_ionisation_energy_eV": 1.81, "bare_electron_affinity_eV": 0.87}, "fit": "2 cells of SrAgP(0001) on 2 of Xe(111), with [2-1-10] along [10-1], in 32.4 Å² and 48 atoms; the film is strained by −1.5% and −1.5% in the plane and +1.3% along its normal", "values": {"valence_offset_eV": 7.07, "conduction_offset_eV": 1.05, "work_of_separation_J_per_m2": 0.21, "shortest_distance_across_A": 3.6, "interface_dipole_eV": 0.92, "alignment": "a broken gap (type III), with the lower conduction edge in Xe and the higher valence edge in SrAgP"}, "standard_errors": {"valence_offset_eV": 0.2, "conduction_offset_eV": 0.2, "interface_dipole_eV": 0.2}, "definitions": {"valence_offset_eV": "The film's valence edge less the substrate's.", "conduction_offset_eV": "The film's conduction edge less the substrate's.", "work_of_separation_J_per_m2": "The energy to part the interface into two relaxed slabs, with the film still strained.", "shortest_distance_across_A": "The shortest distance between an atom of the substrate and one of the film.", "interface_dipole_eV": "How far joining raises the film's levels against the substrate's, from where a common vacuum level puts them.", "standard_errors": "Rough allowances for tied endings, a field in a slab, charge in r²SCAN's bands or a semimetal's gap on the k-mesh. They aren't statistical, and leave out the method's own error."}, "search": ["the learned potential PET-MAD, with D3's dispersion, relaxed 32 placings of 2 pairs of endings, and has a work of separation of 0.24 J/m² for this one", "SrAgP(0001) is made neutral by a partly filled outer plane, and ends, before relaxing and in 2 cells of its face, in Sr, Ag₂P₂ at 2.1 Å"], "other_endings": ["in the same DFT with SrAgP ending in AgP, Sr₂ at 2.1 Å, which ranks 0.18 J/m² behind: valence offset +3.83 eV, conduction offset −2.20 eV, dipole +0.45 eV and work of separation 0.16 J/m², with a bare ionisation energy of 4.58 eV for SrAgP and Ag–Xe nearest across (its joined cell's furthest atom, of Ag, moved 0.53 Å)"], "bonding": "shortest distance across 3.60 Å (Sr–Xe, the film's atom first); contacts within 1.17 times their covalent radii and 0.7 Å of both atoms' shortest: Sr–Xe 9.2 per nm² at 3.60–3.72 Å", "structure": {"cell_A": [[4.328, 0.0, 0.0], [0.0, 7.497, 0.0], [0.0, 0.0, 57.6]], "symbols": "Xe Xe Xe Xe Xe Xe Xe Xe Xe Xe Xe Xe Sr Ag P Ag P Sr Sr Ag P Ag P Sr Sr Ag P Ag P Sr Sr Ag P Ag P Sr Sr Ag P Ag P Sr Sr Ag P Ag P Sr", "substrate_atoms": 12, "positions_from_the_learned_potential_A": [[2.16, 1.24, 6.5], [4.32, 2.5, 10.12], [2.16, 3.75, 13.73], [2.16, 1.25, 17.26], [0.17, 2.59, 20.88], [0.24, 0.09, 24.35], [4.32, 4.99, 6.5], [2.15, 6.25, 10.12], [0.0, 7.5, 13.73], [0.0, 5.0, 17.26], [2.33, 6.35, 20.85], [2.41, 3.95, 24.34], [2.44, 6.1, 51.1], [2.44, 1.35, 49.62], [0.28, 7.47, 49.54], [0.28, 4.88, 49.33], [2.44, 3.75, 49.14], [2.44, 6.27, 47.29], [0.27, 2.42, 47.33], [0.27, 7.48, 45.23], [2.44, 1.23, 45.23], [2.44, 3.73, 45.23], [0.27, 4.98, 45.23], [2.44, 6.23, 43.14], [0.27, 2.48, 43.14], [2.44, 1.23, 41.05], [0.27, 7.48, 41.05], [0.27, 4.98, 41.05], [2.44, 3.73, 41.05], [2.44, 6.23, 38.96], [0.27, 2.48, 38.96], [0.27, 7.48, 36.88], [2.44, 1.23, 36.88], [2.44, 3.73, 36.88], [0.27, 4.98, 36.88], [2.44, 6.23, 34.79], [0.27, 2.48, 34.79], [2.44, 1.23, 32.7], [0.27, 7.48, 32.7], [0.27, 4.98, 32.7], [2.44, 3.73, 32.7], [2.44, 6.28, 30.57], [0.27, 2.44, 30.63], [0.27, 7.36, 28.35], [2.43, 1.24, 28.41], [2.44, 3.81, 28.63], [0.27, 4.94, 28.73], [0.27, 2.57, 26.82]], "relaxed_positions_A": [[2.16, 1.24, 6.5], [4.32, 2.5, 10.12], [2.16, 3.75, 13.73], [2.16, 1.25, 17.26], [0.15, 2.58, 20.81], [0.23, 0.05, 24.34], [4.32, 4.99, 6.5], [2.15, 6.25, 10.12], [0.0, 7.5, 13.73], [0.0, 5.0, 17.26], [2.31, 6.34, 20.77], [2.4, 4.0, 24.26], [2.43, 6.1, 51.14], [2.43, 1.35, 49.66], [0.27, 7.47, 49.59], [0.27, 4.88, 49.37], [2.43, 3.75, 49.19], [2.43, 6.26, 47.33], [0.27, 2.42, 47.38], [0.27, 7.47, 45.28], [2.43, 1.22, 45.28], [2.43, 3.72, 45.28], [0.27, 4.97, 45.28], [2.43, 6.22, 43.19], [0.27, 2.47, 43.19], [2.43, 1.22, 41.1], [0.27, 7.47, 41.1], [0.27, 4.97, 41.1], [2.43, 3.72, 41.1], [2.43, 6.22, 39.01], [0.27, 2.47, 39.01], [0.27, 7.47, 36.92], [2.43, 1.22, 36.92], [2.43, 3.72, 36.92], [0.27, 4.97, 36.92], [2.43, 6.22, 34.83], [0.27, 2.47, 34.83], [2.43, 1.22, 32.74], [0.27, 7.47, 32.74], [0.27, 4.97, 32.74], [2.43, 3.72, 32.74], [2.43, 6.27, 30.62], [0.27, 2.43, 30.69], [0.27, 7.35, 28.37], [2.43, 1.21, 28.38], [2.43, 3.79, 28.68], [0.27, 4.93, 28.74], [0.27, 2.58, 26.9]], "largest_force_eV_per_A": 0.019}, "notes_on_the_results": {"warnings": ["Alone, the slab of SrAgP has states deep in its gap, as a face that isn't fully reconstructed does. Its bare levels, the dipole and the work may therefore be far from a real surface's, and so may the line-up where the crystals hardly bond.", "In r²SCAN's narrower gaps the two crystals' bands overlap, so charge that passes between them may make the offsets too small."]}, "run_times": ["structure search with the learned potential PET-MAD and D3 (48 atoms): 110 s on 16 vCPUs (AMD EPYC).", "r²SCAN+rVV10 potentials and edges of a bulk crystal in our DFT code, 2 runs (1 to 6 atoms): 4 s each on 16 vCPUs (AMD EPYC).", "HSE06 band edges of a bulk crystal in our DFT code, 2 runs (1 to 6 atoms): 6 to 20 s each on 16 vCPUs (AMD EPYC, Intel Xeon).", "r²SCAN+rVV10 relaxation of a slab in our DFT code, 2 runs (36 to 48 atoms): 150 to 427 s each on 16 vCPUs (AMD EPYC).", "r²SCAN+rVV10 single point of a slab in our DFT code, 2 runs (36 to 48 atoms): 160 to 1,766 s each on 16 vCPUs (Intel Xeon).", "r²SCAN+rVV10 relaxation of a slab in our DFT code, 3 runs (12 to 48 atoms): 22 to 109 s each on 16 vCPUs (AMD EPYC).", "r²SCAN+rVV10 single point of a slab in our DFT code, 3 runs (12 to 48 atoms): 15 to 88 s each on 16 vCPUs (Intel Xeon).", "HSE06 band edges of Xe, at listed points and over the zone, in our DFT code (1 atoms): 8 s on 16 vCPUs (Intel Xeon).", "HSE06 band edges of SrAgP, at listed points and over the zone, in our DFT code (6 atoms): 11 s on 16 vCPUs (AMD EPYC)."]}